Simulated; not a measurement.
{"material": "amorphous Mg₄₄Si₃₈Al₁₈ oxide", "family": "silicate, aluminate and oxynitride glasses", "design": {"Al": 18, "Mg": 44, "Sr": 0, "La": 0, "Y": 0, "Sc": 0, "Ta": 0, "Ti": 0, "nitrogen": 0}, "nominal_atomic_percent": {"Mg": 17.81, "Si": 15.38, "Al": 7.29, "O": 59.51}, "method": "One small cell of this glass, which a learned potential quenched from the melt. r²SCAN in the DFT code relaxed the atoms without spin, in a cell whose volume the potential had set, and HSE06 was run on the result. A gap lies between a cell's highest filled and lowest empty levels at Γ, so tail and defect states count. The formation energy is from the elements' crystals and O₂ and N₂ molecules, with no correction. The quench is many orders of magnitude faster than any real melt's, and the glass has no hydrogen or pores, so a deposited film may be denser or lighter. This composition may crystallise or unmix when it is really melted.", "check_against_measurements": "None of these values has been checked against measurements.", "atoms_in_the_cell": {"Al": 6, "Mg": 14, "O": 47, "Si": 12}, "shows_crystalline_order": false, "formation_energy_ev_per_atom": -2.978, "r2scan_gap_ev": 4.079, "hse06_gap_ev": 5.186, "relaxation": {"converged": true, "steps": 6, "energy_change_ev": -0.08, "largest_force_left_ev_per_angstrom": 0.021}, "structure_from_the_learned_potential": {"cubic_cell_side_angstrom": 9.95, "positions_angstrom": {"Al": [[9.411, 9.273, 8.551], [3.731, 4.701, 2.714], [0.094, 4.2, 6.615], [5.447, 3.818, 7.522], [6.408, 1.385, 2.044], [8.082, 4.802, 3.097]], "Mg": [[9.362, 7.225, 1.774], [2.61, 1.352, 2.663], [1.859, 9.29, 5.163], [0.9, 1.704, 9.051], [4.158, 0.746, 9.731], [9.518, 9.841, 3.249], [2.924, 5.876, 5.842], [6.515, 0.409, 7.436], [9.12, 4.524, 9.784], [6.838, 2.195, 5.234], [7.026, 8.018, 5.021], [5.64, 6.672, 8.2], [6.042, 7.099, 2.12], [1.173, 4.263, 3.519]], "O": [[6.022, 2.273, 7.071], [0.711, 1.346, 2.352], [5.917, 2.797, 1.125], [9.75, 0.775, 7.603], [2.643, 9.521, 6.866], [9.589, 7.677, 7.951], [2.909, 2.295, 9.241], [9.205, 6.085, 5.826], [0.358, 0.58, 4.976], [9.543, 5.946, 3.332], [0.716, 9.682, 9.706], [4.887, 9.577, 8.287], [1.471, 7.346, 4.941], [7.174, 7.26, 7.004], [5.919, 7.536, 0.013], [6.019, 4.952, 6.295], [7.797, 0.544, 5.863], [2.606, 4.998, 9.63], [5.726, 1.125, 3.69], [2.91, 0.087, 1.127], [3.701, 4.18, 7.432], [7.568, 4.906, 1.307], [1.086, 3.544, 7.996], [9.523, 2.662, 0.324], [4.365, 5.259, 4.309], [5.904, 0.171, 0.867], [5.933, 4.635, 9.079], [2.321, 7.565, 0.357], [3.308, 0.026, 3.973], [5.19, 9.433, 5.799], [4.133, 7.254, 6.986], [5.052, 5.246, 1.66], [6.791, 3.788, 4.026], [8.143, 1.267, 2.296], [7.698, 9.503, 9.003], [9.096, 2.81, 5.993], [8.901, 8.219, 4.322], [0.27, 5.922, 0.589], [7.758, 8.254, 1.503], [6.881, 6.169, 3.889], [5.589, 8.425, 3.533], [9.35, 3.552, 2.845], [0.732, 8.608, 2.151], [8.853, 5.076, 7.922], [2.88, 3.231, 2.967], [1.357, 4.64, 5.454], [2.317, 5.654, 2.238]], "Si": [[6.818, 8.861, 0.301], [1.882, 6.033, 0.705], [2.618, 3.754, 8.566], [9.424, 2.233, 1.886], [4.087, 8.9, 7.029], [9.305, 1.18, 6.081], [5.948, 5.058, 4.701], [4.88, 9.721, 4.163], [9.892, 6.957, 4.603], [6.086, 4.353, 0.748], [1.696, 8.996, 0.896], [8.624, 6.584, 7.292]]}}, "structure_relaxed_by_dft": {"cubic_cell_side_angstrom": 9.95, "positions_angstrom": {"Al": [[9.444, 9.274, 8.528], [3.723, 4.702, 2.713], [0.114, 4.219, 6.626], [5.43, 3.821, 7.522], [6.409, 1.374, 2.03], [8.09, 4.791, 3.107]], "Mg": [[9.365, 7.213, 1.759], [2.596, 1.357, 2.675], [1.84, 9.304, 5.178], [0.908, 1.707, 9.06], [4.129, 0.695, 9.703], [9.509, 9.821, 3.237], [2.919, 5.886, 5.845], [6.522, 0.418, 7.443], [9.173, 4.519, 9.769], [6.775, 2.162, 5.227], [6.994, 8.01, 5.007], [5.635, 6.694, 8.18], [6.02, 7.104, 2.099], [1.182, 4.27, 3.548]], "O": [[5.985, 2.27, 7.066], [0.704, 1.328, 2.339], [5.909, 2.81, 1.154], [9.777, 0.79, 7.595], [2.651, 9.51, 6.862], [9.61, 7.685, 7.902], [2.912, 2.281, 9.229], [9.196, 6.063, 5.809], [0.341, 0.587, 4.965], [9.542, 5.949, 3.327], [0.724, 9.673, 9.712], [4.902, 9.55, 8.267], [1.436, 7.369, 4.941], [7.174, 7.271, 6.993], [5.937, 7.539, 9.948], [6.019, 4.958, 6.3], [7.798, 0.578, 5.87], [2.643, 4.959, 9.709], [5.704, 1.111, 3.667], [2.908, 0.082, 1.138], [3.69, 4.208, 7.456], [7.576, 4.921, 1.305], [1.077, 3.598, 8.058], [9.507, 2.654, 0.33], [4.363, 5.234, 4.317], [5.91, 0.161, 0.845], [5.923, 4.624, 9.095], [2.344, 7.567, 0.343], [3.288, 0.023, 3.978], [5.2, 9.424, 5.779], [4.134, 7.255, 6.963], [5.057, 5.253, 1.67], [6.803, 3.777, 4.048], [8.138, 1.277, 2.312], [7.72, 9.487, 8.984], [9.126, 2.829, 6.012], [8.866, 8.223, 4.33], [0.299, 5.925, 0.584], [7.77, 8.268, 1.5], [6.872, 6.158, 3.889], [5.563, 8.418, 3.506], [9.361, 3.545, 2.852], [0.74, 8.584, 2.15], [8.84, 5.107, 7.933], [2.87, 3.234, 2.948], [1.396, 4.632, 5.481], [2.323, 5.689, 2.27]], "Si": [[6.843, 8.856, 0.283], [1.907, 6.042, 0.727], [2.626, 3.755, 8.596], [9.426, 2.225, 1.89], [4.086, 8.898, 7.015], [9.307, 1.202, 6.078], [5.946, 5.046, 4.702], [4.857, 9.711, 4.153], [9.868, 6.97, 4.602], [6.094, 4.362, 0.762], [1.702, 8.984, 0.903], [8.624, 6.593, 7.264]]}}, "run_times": ["a learned potential's quench at 7 K/ps in LAMMPS, 4 melts to a run, 4 runs (398 to 400 atoms): 3,929 to 5,054 s each on 4 vCPUs (AMD EPYC).", "a learned potential's quench of 6 small cells in LAMMPS (79 atoms): 212 s on 4 vCPUs (AMD EPYC).", "r²SCAN relaxation, 6 runs (79 atoms): 21 to 43 s each on 16 vCPUs (AMD EPYC, Intel Xeon).", "r²SCAN single point, 6 runs (79 atoms): 6 to 16 s each on 16 vCPUs (AMD EPYC, Intel Xeon).", "HSE06 single point, 6 runs (79 atoms): 13 to 37 s each on 16 vCPUs (AMD EPYC, Intel Xeon)."]}